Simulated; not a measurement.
{"series": "Diffusion of Ru along the Σ5 (310)[001] symmetric tilt boundary of metals", "what_changes": "the host", "about": "These values are gathered from the members' own records, and the series may have further members that aren't given here. A pair of members is compared in the methods that have both. The methods disagree on it if two put it in opposite orders, each by more than any stated margin, and it's otherwise too close to tell if one is within that margin. Signs are counted likewise. A percentage is null where the mean size is within the margin. Agreement between methods doesn't show that they're right.", "quantities": [{"quantity": "activation energy in the easiest direction, in eV", "methods_and_checks": [{"for": ["Co (fcc)"], "about": "Each activation energy counts from the lowest state in its own cell, so a boundary that binds the mover can have a higher one than the crystal and still carry more. H, B, C, N and O were made to travel only as interstitials. This sort missed its lab check, of activation energies in metals. Differences between guests in one metal were off by 0.41 eV, or 148% of their measured size. Differences between metals' self-diffusion were off by 0.50 eV, or 54% of their measured size. Most guests' measurements are of the triple product, which includes segregation, and were compared with the route's top over the guest in the perfect crystal. The median of three of our higher-energy boundaries stood for a polycrystal. Each was taken in its easiest direction, though a real polycrystal needs the harder ones too."}, {"for": ["Cu (fcc)", "Mo (bcc)", "Rh (fcc)", "W (bcc)", "Ir (fcc)"], "about": "r²SCAN forms and saddles in the DFT code, from a learned potential's search, with the other methods as single points on those structures, scaled to their own lattices. They're at 0 K, with one defect in a small periodic cell. Each activation energy counts from the lowest state in its own cell, so a boundary that binds the mover can have a higher one than the crystal and still carry more. H, B, C, N and O were made to travel only as interstitials. This sort missed its lab check, of activation energies in metals. Differences between guests in one metal were off by 0.41 eV, or 148% of their measured size. Differences between metals' self-diffusion were off by 0.50 eV, or 54% of their measured size. Most guests' measurements are of the triple product, which includes segregation, and were compared with the route's top over the guest in the perfect crystal. The median of three of our higher-energy boundaries stood for a polycrystal. Each was taken in its easiest direction, though a real polycrystal needs the harder ones too."}], "members": [{"member": "Co (fcc)"}, {"member": "Cu (fcc)", "r²SCAN": 1.39, "PBEsol": 1.36, "RPBE": 1.04}, {"member": "Mo (bcc)", "note": "For Ru as an interstitial, or on a site beside an interstitial Mo atom, at the boundary: at its highest point in either direction the two sides have sheared by 0.6 Å, which one defect couldn't do to a wide boundary, so that barrier may depend on the cell's width.", "r²SCAN": 2.43, "PBEsol": 2.31, "RPBE": 2.23}, {"member": "Rh (fcc)", "r²SCAN": 1.49, "PBEsol": 1.56, "RPBE": 1.35}, {"member": "W (bcc)", "note": "For Ru as an interstitial, or on a site beside an interstitial W atom, at the boundary: at its highest point in either direction the two sides have sheared by 0.5 Å, which one defect couldn't do to a wide boundary, so that barrier may depend on the cell's width.", "r²SCAN": 3.39, "PBEsol": 3.09, "RPBE": 3.08}, {"member": "Ir (fcc)", "r²SCAN": 2.37, "PBEsol": 2.41, "RPBE": 2.14}]}, {"quantity": "segregation energy of the lowest state, in eV (negative where it's bound)", "methods_and_checks": [{"for": ["Co (fcc)"], "about": "Each activation energy counts from the lowest state in its own cell, so a boundary that binds the mover can have a higher one than the crystal and still carry more. H, B, C, N and O were made to travel only as interstitials. This sort missed its lab check, of activation energies in metals. Differences between guests in one metal were off by 0.41 eV, or 148% of their measured size. Differences between metals' self-diffusion were off by 0.50 eV, or 54% of their measured size. Most guests' measurements are of the triple product, which includes segregation, and were compared with the route's top over the guest in the perfect crystal. The median of three of our higher-energy boundaries stood for a polycrystal. Each was taken in its easiest direction, though a real polycrystal needs the harder ones too."}, {"for": ["Cu (fcc)", "Mo (bcc)", "Rh (fcc)", "W (bcc)", "Ir (fcc)"], "about": "r²SCAN forms and saddles in the DFT code, from a learned potential's search, with the other methods as single points on those structures, scaled to their own lattices. They're at 0 K, with one defect in a small periodic cell. Each activation energy counts from the lowest state in its own cell, so a boundary that binds the mover can have a higher one than the crystal and still carry more. H, B, C, N and O were made to travel only as interstitials. This sort missed its lab check, of activation energies in metals. Differences between guests in one metal were off by 0.41 eV, or 148% of their measured size. Differences between metals' self-diffusion were off by 0.50 eV, or 54% of their measured size. Most guests' measurements are of the triple product, which includes segregation, and were compared with the route's top over the guest in the perfect crystal. The median of three of our higher-energy boundaries stood for a polycrystal. Each was taken in its easiest direction, though a real polycrystal needs the harder ones too."}], "members": [{"member": "Co (fcc)"}, {"member": "Cu (fcc)", "r²SCAN": -0.28, "PBEsol": -0.24, "RPBE": -0.08}, {"member": "Mo (bcc)", "note": "For Ru as an interstitial, or on a site beside an interstitial Mo atom, at the boundary: at its highest point in either direction the two sides have sheared by 0.6 Å, which one defect couldn't do to a wide boundary, so that barrier may depend on the cell's width.", "r²SCAN": -0.68, "PBEsol": -0.66, "RPBE": -0.64}, {"member": "Rh (fcc)", "note": "For Ru in place of Rh, with one Rh vacancy, in the perfect crystal: the final single point at its highest point in any direction is magnetic, which lowers it by 0.15 eV in r²SCAN, and it wasn't relaxed in that state.", "r²SCAN": -0.09, "PBEsol": -0.09, "RPBE": -0.08}, {"member": "W (bcc)", "note": "For Ru as an interstitial, or on a site beside an interstitial W atom, at the boundary: at its highest point in either direction the two sides have sheared by 0.5 Å, which one defect couldn't do to a wide boundary, so that barrier may depend on the cell's width.", "r²SCAN": -1.04, "PBEsol": -0.98, "RPBE": -0.96}, {"member": "Ir (fcc)", "note": "For Ru in place of Ir, with one Ir vacancy, in the perfect crystal: the final single point at its highest point in any direction is magnetic, which lowers it by 0.11 eV in r²SCAN, and it wasn't relaxed in that state.", "r²SCAN": -0.07, "PBEsol": -0.06, "RPBE": -0.06}]}, {"quantity": "activation energy in the easiest direction less the perfect crystal's, in eV", "methods_and_checks": [{"for": ["Co (fcc)"], "about": "Each activation energy counts from the lowest state in its own cell, so a boundary that binds the mover can have a higher one than the crystal and still carry more. H, B, C, N and O were made to travel only as interstitials. This sort missed its lab check, of activation energies in metals. Differences between guests in one metal were off by 0.41 eV, or 148% of their measured size. Differences between metals' self-diffusion were off by 0.50 eV, or 54% of their measured size. Most guests' measurements are of the triple product, which includes segregation, and were compared with the route's top over the guest in the perfect crystal. The median of three of our higher-energy boundaries stood for a polycrystal. Each was taken in its easiest direction, though a real polycrystal needs the harder ones too."}, {"for": ["Cu (fcc)", "Mo (bcc)", "Rh (fcc)", "W (bcc)", "Ir (fcc)"], "about": "r²SCAN forms and saddles in the DFT code, from a learned potential's search, with the other methods as single points on those structures, scaled to their own lattices. They're at 0 K, with one defect in a small periodic cell. Each activation energy counts from the lowest state in its own cell, so a boundary that binds the mover can have a higher one than the crystal and still carry more. H, B, C, N and O were made to travel only as interstitials. This sort missed its lab check, of activation energies in metals. Differences between guests in one metal were off by 0.41 eV, or 148% of their measured size. Differences between metals' self-diffusion were off by 0.50 eV, or 54% of their measured size. Most guests' measurements are of the triple product, which includes segregation, and were compared with the route's top over the guest in the perfect crystal. The median of three of our higher-energy boundaries stood for a polycrystal. Each was taken in its easiest direction, though a real polycrystal needs the harder ones too."}], "members": [{"member": "Co (fcc)"}, {"member": "Cu (fcc)", "r²SCAN": -1.0, "PBEsol": -1.2, "RPBE": -1.17}, {"member": "Mo (bcc)", "note": "For Ru as an interstitial, or on a site beside an interstitial Mo atom, at the boundary: at its highest point in either direction the two sides have sheared by 0.6 Å, which one defect couldn't do to a wide boundary, so that barrier may depend on the cell's width.", "r²SCAN": -1.5, "PBEsol": -1.45, "RPBE": -1.26}, {"member": "Rh (fcc)", "note": "For Ru in place of Rh, with one Rh vacancy, in the perfect crystal: the final single point at its highest point in any direction is magnetic, which lowers it by 0.15 eV in r²SCAN, and it wasn't relaxed in that state.", "r²SCAN": -2.42, "PBEsol": -2.87, "RPBE": -2.4}, {"member": "W (bcc)", "note": "For Ru as an interstitial, or on a site beside an interstitial W atom, at the boundary: at its highest point in either direction the two sides have sheared by 0.5 Å, which one defect couldn't do to a wide boundary, so that barrier may depend on the cell's width.", "r²SCAN": -1.45, "PBEsol": -1.45, "RPBE": -1.21}, {"member": "Ir (fcc)", "note": "For Ru in place of Ir, with one Ir vacancy, in the perfect crystal: the final single point at its highest point in any direction is magnetic, which lowers it by 0.11 eV in r²SCAN, and it wasn't relaxed in that state.", "r²SCAN": -2.05, "PBEsol": -2.49, "RPBE": -2.12}]}, {"quantity": "activation energy of that mover's dilute flux in the easiest direction less the perfect crystal's, in eV (with the segregation energy counted)", "methods_and_checks": [{"for": ["Co (fcc)"], "about": "Each activation energy counts from the lowest state in its own cell, so a boundary that binds the mover can have a higher one than the crystal and still carry more. H, B, C, N and O were made to travel only as interstitials. This sort missed its lab check, of activation energies in metals. Differences between guests in one metal were off by 0.41 eV, or 148% of their measured size. Differences between metals' self-diffusion were off by 0.50 eV, or 54% of their measured size. Most guests' measurements are of the triple product, which includes segregation, and were compared with the route's top over the guest in the perfect crystal. The median of three of our higher-energy boundaries stood for a polycrystal. Each was taken in its easiest direction, though a real polycrystal needs the harder ones too."}, {"for": ["Cu (fcc)", "Mo (bcc)", "Rh (fcc)", "W (bcc)", "Ir (fcc)"], "about": "r²SCAN forms and saddles in the DFT code, from a learned potential's search, with the other methods as single points on those structures, scaled to their own lattices. They're at 0 K, with one defect in a small periodic cell. Each activation energy counts from the lowest state in its own cell, so a boundary that binds the mover can have a higher one than the crystal and still carry more. H, B, C, N and O were made to travel only as interstitials. This sort missed its lab check, of activation energies in metals. Differences between guests in one metal were off by 0.41 eV, or 148% of their measured size. Differences between metals' self-diffusion were off by 0.50 eV, or 54% of their measured size. Most guests' measurements are of the triple product, which includes segregation, and were compared with the route's top over the guest in the perfect crystal. The median of three of our higher-energy boundaries stood for a polycrystal. Each was taken in its easiest direction, though a real polycrystal needs the harder ones too."}], "members": [{"member": "Co (fcc)"}, {"member": "Cu (fcc)", "r²SCAN": -1.28, "PBEsol": -1.44, "RPBE": -1.24}, {"member": "Mo (bcc)", "note": "For Ru as an interstitial, or on a site beside an interstitial Mo atom, at the boundary: at its highest point in either direction the two sides have sheared by 0.6 Å, which one defect couldn't do to a wide boundary, so that barrier may depend on the cell's width.", "r²SCAN": -2.18, "PBEsol": -2.11, "RPBE": -1.91}, {"member": "Rh (fcc)", "note": "For Ru in place of Rh, with one Rh vacancy, in the perfect crystal: the final single point at its highest point in any direction is magnetic, which lowers it by 0.15 eV in r²SCAN, and it wasn't relaxed in that state.", "r²SCAN": -2.51, "PBEsol": -2.96, "RPBE": -2.48}, {"member": "W (bcc)", "note": "For Ru as an interstitial, or on a site beside an interstitial W atom, at the boundary: at its highest point in either direction the two sides have sheared by 0.5 Å, which one defect couldn't do to a wide boundary, so that barrier may depend on the cell's width.", "r²SCAN": -2.49, "PBEsol": -2.44, "RPBE": -2.17}, {"member": "Ir (fcc)", "note": "For Ru in place of Ir, with one Ir vacancy, in the perfect crystal: the final single point at its highest point in any direction is magnetic, which lowers it by 0.11 eV in r²SCAN, and it wasn't relaxed in that state.", "r²SCAN": -2.12, "PBEsol": -2.56, "RPBE": -2.18}]}]}